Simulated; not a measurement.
{"formula": "Fr2RbTlCl6", "space_group": "Fm-3m", "property": "orbital make-up of the electronic states", "method": {"name": "r²SCAN+rVV10, with Löwdin's projections of the states", "program": "our DFT code", "known_error": "In our tests on 61 crystals, our DFT code and VASP agreed within 0.05 eV on a centre and 1 point on a share nine times in ten, but another choice of orbitals often changes a share by 10 to 60% of itself, and typically moves a centre by 0.1 eV, or by 0.3 for an early metal's d and 0.7 for a metal's p."}, "notes": ["Our DFT code projects the states on free atoms' orbitals, made orthogonal by Löwdin's method, and our own script averages over energy, so counts and shares are approximate.", "A shell's centre is the mean energy of the middle 80% of its filled states, over all its element's atoms, and its marks are the means around their 10% and 90% points. Its count includes its share of the bonds, so a formally empty shell has one too.", "Energies are from the valence-band top, and states are counted down to −17 eV. A shell may have gaps between its marks, so its centre is a mean and needn't be a level. Weight in a distant band can pull a mark far out, and the centre too.", "The shares of the highest filled and the lowest empty state are means over any states that are degenerate with them. Those within 0.3 eV can differ, since a flatter band nearby can outweigh that state.", "The rest of the states lies in shells that aren't named, such as most elements' outer s, or in no orbital, as between the atoms. Most metals' empty p shells aren't projected on, so their neighbours' counts and shares take in part of that weight.", "These states are calculated without spin–orbit coupling, which would split Rb 4p and Tl 6p.", "The remaining notes are on the crystal's structure and ground state.", "Nearly all the compounds of Fr from which the hull is built are copies of like elements' compounds, so a missing competing phase is likelier than usual.", "The gap of a halide in r²SCAN+rVV10 is typically 25 to 35% too narrow, by our tests."], "structure": {"cell": {"a": 11.23}, "sites": [["Fr", "8c", 0.25, 0.25, 0.25], ["Rb", "4a", 0, 0, 0], ["Tl", "4b", 0.5, 0.5, 0.5], ["Cl", "24e", 0.2702, 0, 0]], "relaxed_in": "r²SCAN+rVV10", "starting_structure": "a guess, made by putting other elements into another crystal's structure, with its cell estimated from like compounds, by learned potentials and a fit to DFT's volumes"}, "values": {"filled_shells": {"Rb 4p": {"electrons_per_atom": 6.0, "centre_eV": -8.15, "lower_mark_eV": -8.2, "upper_mark_eV": -7.9}, "Tl 6s": {"electrons_per_atom": 1.0, "centre_eV": -5.51, "lower_mark_eV": -13.4, "upper_mark_eV": -4.6}, "Tl 6p": {"electrons_per_atom": 1.4, "centre_eV": null, "lower_mark_eV": null, "upper_mark_eV": -1.9}, "Cl 3p": {"electrons_per_atom": 5.6, "centre_eV": -0.73, "lower_mark_eV": -2.4, "upper_mark_eV": -0.1}}, "shares_within_0.3_eV_of_the_valence_band_top_percent": {"Cl 3p": 97, "the rest": 3}, "shares_within_0.3_eV_of_the_conduction_band_bottom_percent": {"Tl 6s": 43, "Cl 3p": 41, "the rest": 16}, "shares_of_the_highest_filled_state_percent": {"Cl 3p": 95, "the rest": 5}, "shares_of_the_lowest_empty_state_percent": {"Tl 6s": 42, "Cl 3p": 37, "the rest": 21}}, "ground_state": {"method": "r²SCAN+rVV10", "program": "our DFT code", "energy_above_hull_meV_per_atom": 21, "magnetic_order": "none"}, "notes_on_the_results": {"notes": ["Part of Tl 6p lies far down, among the s bands, which pull its lower mark down to −13.2 eV, and can pull its centre too, which comes out at −6.53 eV, so neither is given as a value.", "The highest energy at which Rb 4p holds most of the states is −8.05 eV, and the next band begins 3.05 eV above that."]}, "run_times": {"this_property": ["Our DFT code, r²SCAN+rVV10 single point with density of states (10 atoms, 4×4×4 k-mesh, 9×9×9 k-mesh for the density of states): 19 s on 16 vCPUs (Intel Xeon)."]}}